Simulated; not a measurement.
{"material": "P4/nmm SnO(001) on Pnma SnS(100)", "family": "junctions of semiconductors and insulators", "design": {"substrate": "SnS", "film": "SnO", "fit": 1}, "method": "One abrupt interface between two stoichiometric slabs in vacuum, at 0 K, with the film strained to the substrate. Indices are on the axes of each space group's standard setting. Each crystal was relaxed beforehand in r²SCAN+rVV10 in VASP. The learned potential PET-MAD ranked its faces and endings, and with D3 chose the arrangement, and but for magnetic metals and some other magnets set the film's thinning and inner displacements and each slab's far face, which DFT holds as they are. r²SCAN+rVV10 in our DFT code (PAW, 480 eV, dipole correction) relaxed up to 6 Å on each side of the interface, and the same atoms of each slab alone, for up to three pairs of endings. The values are those of the pair with the highest work of separation less the cost of its two cuts, which is the potential's less what the bare slabs gain in DFT. Band edges are those of the unstrained bulk crystals in HSE06, plus any spin–orbit shift, lined up by the atoms' potentials in each slab's middle, and followed to the interface along any field there. The spin–orbit shifts of SnO are HSE06's own, on that build. They're how far the whole zone's edges move, against the mean potential, when the coupling is turned on. The spin–orbit shifts of SnS are from r²SCAN in VASP.", "check_against_measurements": {"summary": "The valence offsets were compared with published measurements on 103 pairs, whatever face was measured, and the conduction offsets on 40, many of them derived from measured gaps. They were 0.91 and 0.93 eV off (root mean square). Half of the valence offsets were within 0.38 eV, but 19 missed by over 1 eV, and the worst by 3.9 eV. Sorted afterwards, those with a face that is said to be made neutral by a partly filled plane, or with a warning of a field, did no better than predicting no change, and those with a gap of over 6 eV were about 1.2 eV off. The work and the dipole are unchecked. About a fifth of the library was added after this comparison: most of its magnets, ordered alloys and semimetals, every crystal of over 24 atoms, and those with Pr, Nd or a noble gas.", "properties": {"valence offset": {"bar": "missed, with a mean error in a change of 0.92 eV, against a bar of 0.35 and 1.76 for predicting no change", "least_change_taken_as_resolved": "0.95 eV"}, "conduction offset": {"bar": "missed, with a mean error in a change of 0.70 eV, against a bar of 0.35 and 1.42 for predicting no change", "least_change_taken_as_resolved": "0.95 eV"}}}, "warnings": ["Nothing tests how far the two crystals would react in time, or whether this interface could be grown. Other faces, endings or oxygen contents can give very different values."], "caution": "Some of these results are doubtful; see the notes after them.", "substrate": {"formula": "SnS", "space_group": "Pnma", "lattice_lengths_A": [11.164, 3.962, 4.426], "face": "(100)", "cells_in_the_ending": 1, "outer_planes_before_relaxing": "Sn, S at 0.3 Å, S at 2.6 Å, Sn at 2.9 Å", "on_the_relaxed_bare_face": "each element's outermost atom lies at a depth of 0.0 Å for Sn and 0.4 Å for S", "hse06_gap_eV": 1.13, "r2scan_rvv10_gap_without_spin_orbit_coupling_eV": 1.05, "spin_orbit_coupling_included": true, "bare_ionisation_energy_eV": 4.7, "bare_electron_affinity_eV": 3.57}, "film": {"formula": "SnO", "space_group": "P4/nmm", "lattice_lengths_A": [3.797, 3.797, 4.771], "face": "(001)", "cells_in_the_ending": 1, "outer_planes_before_relaxing": "Sn, O₂ at 1.2 Å, Sn at 2.3 Å", "on_the_relaxed_bare_face": "each element's outermost atom lies at a depth of 0.0 Å for Sn and 1.1 Å for O", "note": "The lattice lengths are the unstrained crystal's, and the bare levels the strained film's.", "hse06_gap_eV": 0.24, "r2scan_rvv10_gap_without_spin_orbit_coupling_eV": -0.01, "spin_orbit_coupling_included": true, "bare_ionisation_energy_eV": 4.34, "bare_electron_affinity_eV": 4.11}, "fit": "6 cells of SnO(001) on 5 of SnS(100), with [100] along [010], in 87.7 Å² and 200 atoms; the film is strained by +4.3% and −2.9% in the plane and +0.4% along its normal", "values": {"valence_offset_eV": 0.38, "conduction_offset_eV": -0.51, "work_of_separation_J_per_m2": 0.32, "shortest_distance_across_A": 3.78, "interface_dipole_eV": 0.04, "alignment": "straddling (type I), with the lower conduction edge in SnO and the higher valence edge in SnO"}, "standard_errors": {}, "definitions": {"valence_offset_eV": "The film's valence edge less the substrate's.", "conduction_offset_eV": "The film's conduction edge less the substrate's.", "work_of_separation_J_per_m2": "The energy to part the interface into two relaxed slabs, with the film still strained.", "shortest_distance_across_A": "The shortest distance between an atom of the substrate and one of the film.", "interface_dipole_eV": "How far joining raises the film's levels against the substrate's, from where a common vacuum level puts them."}, "search": ["the learned potential PET-MAD, with D3's dispersion, relaxed 32 placings, and has a work of separation of 0.28 J/m² for this one", "SnS ends, before relaxing and in one cell of its face, in Sn, S at 0.3 Å, S at 2.6 Å, Sn at 2.9 Å", "SnO ends, before relaxing and in one cell of its face, in Sn, O₂ at 1.2 Å, Sn at 2.3 Å"], "other_endings": [], "bonding": "shortest distance across 3.78 Å (Sn–S, the film's atom first); contacts within 1.17 times their covalent radii and 0.7 Å of both atoms' shortest: none", "structure": {"cell_A": [[3.962, 0.0, 0.0], [0.0, 22.129, 0.0], [0.0, 0.0, 60.48]], "symbols": "Sn S S Sn Sn S S Sn Sn S S Sn Sn S S Sn Sn S S Sn Sn S S Sn Sn S S Sn Sn S S Sn Sn S S Sn Sn S S Sn Sn S S Sn Sn S S Sn Sn S S Sn Sn S S Sn Sn S S Sn Sn S S Sn Sn S S Sn Sn S S Sn Sn S S Sn Sn S S Sn Sn O O Sn Sn O O Sn Sn O O Sn Sn O O Sn Sn O O Sn Sn O O Sn Sn O O Sn Sn O O Sn Sn O O Sn Sn O O Sn Sn O O Sn Sn O O Sn Sn O O Sn Sn O O Sn Sn O O Sn Sn O O Sn Sn O O Sn Sn O O Sn Sn O O Sn Sn O O Sn Sn O O Sn Sn O O Sn Sn O O Sn Sn O O Sn Sn O O Sn Sn O O Sn Sn O O Sn Sn O O Sn Sn O O Sn Sn O O Sn", "substrate_atoms": 80, "positions_from_the_learned_potential_A": [[2.97, 3.97, 7.81], [0.99, 2.23, 8.18], [2.96, 4.43, 10.38], [0.98, 1.74, 10.73], [2.97, 2.77, 13.42], [0.99, 0.07, 13.77], [2.97, 2.28, 16.01], [0.99, 0.56, 16.36], [2.97, 3.87, 19.01], [0.99, 2.14, 19.35], [2.97, 4.36, 21.6], [0.99, 1.66, 21.94], [2.98, 2.69, 24.62], [0.99, 0.0, 24.97], [2.98, 2.24, 27.19], [1.0, 0.49, 27.55], [2.97, 8.39, 7.81], [0.99, 6.66, 8.18], [2.96, 8.86, 10.38], [0.98, 6.16, 10.73], [2.97, 7.2, 13.42], [0.99, 4.5, 13.77], [2.97, 6.71, 16.01], [0.99, 4.98, 16.36], [2.97, 8.3, 19.01], [0.99, 6.57, 19.35], [2.97, 8.78, 21.6], [0.99, 6.08, 21.94], [2.98, 7.09, 24.64], [1.0, 4.42, 24.94], [2.98, 6.62, 27.2], [0.99, 4.86, 27.53], [2.97, 12.82, 7.81], [0.99, 11.09, 8.18], [2.96, 13.29, 10.38], [0.98, 10.59, 10.73], [2.97, 11.62, 13.42], [0.99, 8.92, 13.77], [2.97, 11.13, 16.01], [0.99, 9.41, 16.36], [2.97, 12.72, 19.01], [0.99, 11.0, 19.35], [2.97, 13.21, 21.6], [0.99, 10.51, 21.94], [2.98, 11.51, 24.66], [0.99, 8.82, 24.97], [2.97, 11.01, 27.2], [0.99, 9.26, 27.55], [2.97, 17.25, 7.81], [0.99, 15.51, 8.18], [2.96, 17.71, 10.38], [0.98, 15.02, 10.73], [2.97, 16.05, 13.42], [0.99, 13.35, 13.77], [2.97, 15.56, 16.01], [0.99, 13.83, 16.36], [2.97, 17.15, 19.01], [0.99, 15.42, 19.35], [2.97, 17.63, 21.6], [0.99, 14.93, 21.94], [2.98, 15.95, 24.66], [0.99, 13.24, 25.01], [2.97, 15.45, 27.19], [0.99, 13.71, 27.58], [2.97, 21.67, 7.81], [0.99, 19.94, 8.18], [2.96, 0.01, 10.38], [0.98, 19.44, 10.73], [2.97, 20.47, 13.42], [0.99, 17.77, 13.77], [2.97, 19.99, 16.01], [0.99, 18.26, 16.36], [2.97, 21.57, 19.01], [0.99, 19.85, 19.35], [2.97, 22.06, 21.6], [0.99, 19.36, 21.94], [2.98, 20.4, 24.63], [0.99, 17.69, 25.02], [2.98, 19.94, 27.18], [1.0, 18.2, 27.59], [1.01, 17.6, 52.67], [1.01, 19.45, 51.45], [2.99, 17.6, 51.58], [2.99, 19.44, 50.37], [1.01, 17.6, 47.72], [1.01, 19.44, 46.52], [3.0, 17.6, 46.64], [3.0, 19.44, 45.44], [1.01, 17.6, 42.94], [1.01, 19.44, 41.73], [3.0, 17.6, 41.85], [3.0, 19.44, 40.65], [1.01, 17.6, 38.15], [1.01, 19.44, 36.95], [3.0, 17.6, 37.06], [3.0, 19.44, 35.86], [1.01, 17.59, 33.31], [1.01, 19.43, 32.08], [2.99, 17.6, 32.24], [2.99, 19.4, 31.0], [1.01, 13.91, 52.67], [1.01, 15.76, 51.45], [2.99, 13.91, 51.58], [2.99, 15.76, 50.37], [1.01, 13.91, 47.72], [1.01, 15.75, 46.52], [3.0, 13.91, 46.64], [3.0, 15.75, 45.44], [1.01, 13.91, 42.94], [1.01, 15.75, 41.73], [3.0, 13.91, 41.85], [3.0, 15.75, 40.65], [1.01, 13.91, 38.15], [1.01, 15.75, 36.95], [3.0, 13.91, 37.06], [3.0, 15.75, 35.86], [1.02, 13.9, 33.26], [1.02, 15.77, 32.09], [3.0, 13.93, 32.2], [3.0, 15.77, 31.0], [1.01, 10.23, 52.67], [1.01, 12.07, 51.45], [2.99, 10.22, 51.58], [2.99, 12.07, 50.37], [1.01, 10.22, 47.72], [1.01, 12.07, 46.52], [3.0, 10.22, 46.64], [3.0, 12.07, 45.44], [1.01, 10.22, 42.94], [1.01, 12.07, 41.73], [3.0, 10.22, 41.85], [3.0, 12.07, 40.65], [1.01, 10.22, 38.15], [1.01, 12.07, 36.95], [3.0, 10.22, 37.06], [3.0, 12.07, 35.86], [1.01, 10.23, 33.17], [1.02, 12.09, 32.01], [2.99, 10.25, 32.09], [3.0, 12.13, 30.92], [1.01, 6.54, 52.67], [1.01, 8.38, 51.45], [2.99, 6.54, 51.58], [2.99, 8.38, 50.37], [1.01, 6.53, 47.72], [1.01, 8.38, 46.52], [3.0, 6.53, 46.64], [3.0, 8.38, 45.44], [1.01, 6.53, 42.94], [1.01, 8.38, 41.73], [3.0, 6.53, 41.85], [3.0, 8.38, 40.65], [1.01, 6.53, 38.15], [1.01, 8.38, 36.95], [3.0, 6.53, 37.06], [3.0, 8.38, 35.86], [1.01, 6.54, 33.1], [1.01, 8.4, 31.93], [2.99, 6.54, 32.02], [2.99, 8.42, 30.85], [1.01, 2.85, 52.67], [1.01, 4.69, 51.45], [2.99, 2.85, 51.58], [2.99, 4.69, 50.37], [1.01, 2.85, 47.72], [1.01, 4.69, 46.52], [3.0, 2.84, 46.64], [3.0, 4.69, 45.44], [1.01, 2.85, 42.94], [1.01, 4.69, 41.73], [3.0, 2.84, 41.85], [3.0, 4.69, 40.65], [1.01, 2.85, 38.15], [1.01, 4.69, 36.95], [3.0, 2.84, 37.06], [3.0, 4.69, 35.86], [1.01, 2.85, 33.13], [1.01, 4.68, 31.9], [2.99, 2.83, 32.04], [2.99, 4.68, 30.83], [1.01, 21.29, 52.67], [1.01, 1.01, 51.45], [2.99, 21.29, 51.58], [2.99, 1.0, 50.37], [1.01, 21.29, 47.72], [1.01, 1.0, 46.52], [3.0, 21.29, 46.64], [3.0, 1.0, 45.44], [1.01, 21.29, 42.94], [1.01, 1.0, 41.73], [3.0, 21.29, 41.85], [3.0, 1.0, 40.65], [1.01, 21.29, 38.15], [1.01, 1.0, 36.95], [3.0, 21.29, 37.06], [3.0, 1.0, 35.86], [1.01, 21.29, 33.24], [1.01, 0.97, 31.97], [2.99, 21.27, 32.16], [2.99, 0.94, 30.9]], "relaxed_positions_A": [[2.97, 3.97, 7.81], [0.99, 2.23, 8.18], [2.96, 4.43, 10.38], [0.98, 1.74, 10.73], [2.97, 2.77, 13.42], [0.99, 0.07, 13.77], [2.97, 2.28, 16.01], [0.99, 0.56, 16.36], [2.97, 3.87, 19.01], [0.99, 2.14, 19.35], [2.97, 4.36, 21.6], [0.99, 1.66, 21.94], [2.97, 2.71, 24.63], [0.99, 0.02, 25.0], [2.98, 2.23, 27.2], [0.99, 0.48, 27.56], [2.97, 8.39, 7.81], [0.99, 6.66, 8.18], [2.96, 8.86, 10.38], [0.98, 6.16, 10.73], [2.97, 7.2, 13.42], [0.99, 4.5, 13.77], [2.97, 6.71, 16.01], [0.99, 4.98, 16.36], [2.97, 8.3, 19.01], [0.99, 6.57, 19.35], [2.97, 8.78, 21.6], [0.99, 6.08, 21.94], [2.97, 7.12, 24.65], [0.99, 4.44, 24.98], [2.98, 6.65, 27.22], [1.0, 4.9, 27.55], [2.97, 12.82, 7.81], [0.99, 11.09, 8.18], [2.96, 13.29, 10.38], [0.98, 10.59, 10.73], [2.97, 11.62, 13.42], [0.99, 8.92, 13.77], [2.97, 11.13, 16.01], [0.99, 9.41, 16.36], [2.97, 12.72, 19.01], [0.99, 11.0, 19.35], [2.97, 13.21, 21.6], [0.99, 10.51, 21.94], [2.97, 11.55, 24.64], [0.99, 8.86, 25.01], [2.98, 11.07, 27.19], [0.99, 9.33, 27.57], [2.97, 17.25, 7.81], [0.99, 15.51, 8.18], [2.96, 17.71, 10.38], [0.98, 15.02, 10.73], [2.97, 16.05, 13.42], [0.99, 13.35, 13.77], [2.97, 15.56, 16.01], [0.99, 13.83, 16.36], [2.97, 17.15, 19.01], [0.99, 15.42, 19.35], [2.97, 17.63, 21.6], [0.99, 14.93, 21.94], [2.97, 15.98, 24.62], [0.99, 13.28, 25.04], [2.97, 15.5, 27.16], [0.99, 13.77, 27.59], [2.97, 21.67, 7.81], [0.99, 19.94, 8.18], [2.96, 0.01, 10.38], [0.98, 19.44, 10.73], [2.97, 20.47, 13.42], [0.99, 17.77, 13.77], [2.97, 19.99, 16.01], [0.99, 18.26, 16.36], [2.97, 21.57, 19.01], [0.99, 19.85, 19.35], [2.97, 22.06, 21.6], [0.99, 19.36, 21.94], [2.97, 20.41, 24.61], [0.99, 17.71, 25.03], [2.97, 19.93, 27.17], [0.99, 18.2, 27.58], [1.01, 17.6, 52.49], [1.0, 19.45, 51.27], [2.99, 17.6, 51.4], [2.99, 19.44, 50.19], [1.01, 17.6, 47.54], [1.01, 19.44, 46.34], [2.99, 17.6, 46.46], [2.99, 19.44, 45.26], [1.01, 17.6, 42.75], [1.01, 19.44, 41.55], [2.99, 17.6, 41.67], [2.99, 19.44, 40.47], [1.01, 17.6, 37.97], [1.01, 19.44, 36.76], [2.99, 17.6, 36.88], [2.99, 19.44, 35.68], [1.01, 17.59, 33.23], [1.01, 19.44, 32.02], [2.99, 17.6, 32.16], [2.99, 19.42, 30.94], [1.01, 13.91, 52.49], [1.0, 15.76, 51.27], [2.99, 13.91, 51.4], [2.99, 15.76, 50.19], [1.01, 13.91, 47.54], [1.01, 15.75, 46.34], [2.99, 13.91, 46.46], [2.99, 15.75, 45.26], [1.01, 13.91, 42.75], [1.01, 15.75, 41.55], [2.99, 13.91, 41.67], [2.99, 15.75, 40.47], [1.01, 13.91, 37.97], [1.01, 15.75, 36.76], [2.99, 13.91, 36.88], [2.99, 15.75, 35.68], [1.01, 13.9, 33.2], [1.01, 15.76, 32.02], [2.99, 13.92, 32.13], [2.99, 15.76, 30.93], [1.01, 10.23, 52.49], [1.0, 12.07, 51.27], [2.99, 10.22, 51.4], [2.99, 12.07, 50.19], [1.01, 10.22, 47.54], [1.01, 12.07, 46.34], [2.99, 10.22, 46.46], [2.99, 12.07, 45.26], [1.01, 10.22, 42.75], [1.01, 12.07, 41.55], [2.99, 10.22, 41.67], [2.99, 12.07, 40.47], [1.01, 10.22, 37.97], [1.01, 12.07, 36.76], [2.99, 10.22, 36.88], [2.99, 12.07, 35.68], [1.01, 10.22, 33.15], [1.01, 12.08, 31.98], [2.99, 10.23, 32.08], [2.99, 12.1, 30.89], [1.01, 6.54, 52.49], [1.0, 8.38, 51.27], [2.99, 6.54, 51.4], [2.99, 8.38, 50.19], [1.01, 6.53, 47.54], [1.01, 8.38, 46.34], [2.99, 6.53, 46.46], [2.99, 8.38, 45.26], [1.01, 6.53, 42.75], [1.01, 8.38, 41.55], [2.99, 6.53, 41.67], [2.99, 8.38, 40.47], [1.01, 6.53, 37.97], [1.01, 8.38, 36.76], [2.99, 6.53, 36.88], [2.99, 8.38, 35.68], [1.01, 6.54, 33.14], [1.01, 8.38, 31.93], [2.99, 6.53, 32.05], [2.99, 8.39, 30.85], [1.01, 2.85, 52.49], [1.0, 4.69, 51.27], [2.99, 2.85, 51.4], [2.99, 4.69, 50.19], [1.01, 2.85, 47.54], [1.01, 4.69, 46.34], [2.99, 2.84, 46.46], [2.99, 4.69, 45.26], [1.01, 2.85, 42.75], [1.01, 4.69, 41.55], [2.99, 2.84, 41.67], [2.99, 4.69, 40.47], [1.01, 2.85, 37.97], [1.01, 4.69, 36.76], [2.99, 2.84, 36.88], [2.99, 4.69, 35.68], [1.01, 2.85, 33.16], [1.01, 4.68, 31.94], [2.99, 2.84, 32.08], [2.99, 4.68, 30.86], [1.01, 21.29, 52.49], [1.0, 1.01, 51.27], [2.99, 21.29, 51.4], [2.99, 1.0, 50.19], [1.01, 21.29, 47.54], [1.01, 1.0, 46.34], [2.99, 21.29, 46.46], [2.99, 1.0, 45.26], [1.01, 21.29, 42.75], [1.01, 1.0, 41.55], [2.99, 21.29, 41.67], [2.99, 1.0, 40.47], [1.01, 21.29, 37.97], [1.01, 1.0, 36.76], [2.99, 21.29, 36.88], [2.99, 1.0, 35.68], [1.01, 21.29, 33.21], [1.01, 0.99, 31.98], [2.99, 21.28, 32.13], [2.99, 0.98, 30.91]], "largest_force_eV_per_A": 0.017}, "notes_on_the_results": {"warnings": ["r²SCAN all but closes SnO's gap, so its edges are less sure.", "The comparison with measurements had no search of the whole zone, and took every spin–orbit shift from r²SCAN, so it doesn't test how the edges of SnS and SnO are found here."]}, "run_times": ["structure search with the learned potential PET-MAD and D3 (200 atoms): 443 s on 16 vCPUs (AMD EPYC).", "r²SCAN+rVV10 potentials and edges of a bulk crystal in our DFT code, 2 runs (4 to 8 atoms): 7 to 8 s each on 16 vCPUs (Intel Xeon).", "HSE06 band edges of a bulk crystal in our DFT code, 2 runs (4 to 8 atoms): 8 to 20 s each on 16 vCPUs (AMD EPYC, Intel Xeon).", "r²SCAN+rVV10 relaxation of a slab in our DFT code, 3 runs (80 to 200 atoms): 138 to 1,301 s each on 16 vCPUs (AMD EPYC).", "r²SCAN+rVV10 single point of a slab in our DFT code (200 atoms): 344 s on 60 vCPUs (AMD EPYC).", "r²SCAN+rVV10 single point of a slab in our DFT code, 2 runs (80 to 120 atoms): 76 to 156 s each on 16 vCPUs (AMD EPYC, Intel Xeon).", "HSE06 band edges of SnS, at listed points and over the zone, in our DFT code (8 atoms): 13 s on 16 vCPUs (AMD EPYC).", "HSE06 band edges of SnO, at listed points and over the zone, in our DFT code (4 atoms): 9 s on 16 vCPUs (AMD EPYC).", "HSE06 band edges of SnO over the zone, without and with spin–orbit coupling, each started from r²SCAN, in our DFT code (4 atoms): 87 s on 16 vCPUs (Intel Xeon)."]}